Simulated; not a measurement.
{"reaction": "Ru(dmbd)(CO)2 + H2O → RuH(dmbd)(OH)(CO)2", "what": "Oxidative addition in the gas: the metal inserts into the O–H bond of H2O.", "abbreviations": {"dmbd": "2,3-dimethylbutadiene, C6H10"}, "about": "One reaction of two uncharged molecules in the gas. The first is a precursor for atomic layer or chemical vapour deposition, a fragment of one or the product of its earlier exchanges, and the other a co-reactant, etchant, by-product or radical that it may meet. Such reactions run where doses overlap, and are only analogues of those on a surface. The reaction was listed by rule, so the same pair may react faster in another way, and its molecules may never have been made. Each is taken as a monomer, though some, such as BH3 and many of Al's, dimerise. Formulas show which atoms are joined, and no multiple bonds.", "method": {"program": "PySCF 2.15.1, in Gaussian basis sets with density fitting. Elements beyond Kr have scalar-relativistic core potentials, and lighter ones no relativity.", "search": "The learned potential OrbMol-v2 searched each molecule's shapes, conformers and spins. It sought the path from random guesses with the bonds half made, and by drawing the free molecules together, and followed each saddle down on both sides. Isomers of one complex are taken to interconvert freely.", "structures": "The lowest few forms of each molecule and the lowest path's saddles were relaxed in ωB97X-D3(BJ), in def2-TZVP with def2-SVP on C and H. So were that path's intermediates, and the reactants' complex and the deepest one where the potential binds them by over 34 kJ/mol, in one whole spin. That functional also gave the harmonic vibrations (by finite differences), the dipoles, the Mayer bond orders and the Hirshfeld charges, whose free atoms are spherical, spin-restricted Hartree–Fock ones.", "energies": "Single points on those structures in def2-TZVPD, with no counterpoise correction. ωB97M-V is the main method, and each molecule has the spin that is lowest in it. Open shells are unrestricted, and so is a singlet saddle, pair's complex or molecule with a partly filled d shell, where ωB97X-D3(BJ) finds that lower. Those states were tested for stability only in that functional, from which the others start. The d⁰ molecules of Cr, Ru and Os were tested too, unless a doubt says otherwise, but are taken as open shells only where all four functionals prefer that by 8 kJ/mol or more, since exact exchange favours it. Other singlet molecules are restricted and untested. r²SCAN has no exact exchange, and usually puts barriers too low. Spin–orbit coupling is left out, but for the levels of free O, OH and halogen atoms, which are from separate first-order PBE0 runs in our DFT code.", "thermal_terms": "Ideal gases at 1 bar, of rigid rotors with unscaled harmonic vibrations, each in one conformer. The entropy of modes under about 100 cm⁻¹ is damped by Grimme's formula. All the methods share these terms.", "rates": "Transition-state theory from the free reactants over each saddle, with Eckart's tunnelling. That is in series with their meeting, as hard spheres 5 Å across, and with the products' parting, by detailed balance with such a meeting (or for a single product, with its falling apart at kT/h). They're forward rates, in the limit of high pressure, with any complex in a steady state. An error of 10 kJ/mol changes one eightfold at 300 °C. The shared entropies' error can be tenfold too, and isn't in the spread."}, "known_errors": ["Against measurements on small molecules, ωB97M-V missed three of our five marks. Its reaction enthalpies are off by 7 kJ/mol on average (8%) in 27 cases with no transition metal, which passed, and by 20 (24%) in 14 with one, which missed. Its 16 rates of abstraction are off threefold on average, which passed. Its 12 other rates are off twentyfold, and their changes between like cases by 106%, which missed. The worst are its only two of transition metals: Ti(NMe2)4 with NH3 is ten million times too slow, for no known reason, and Fe(CO)4 with H2, which changes spin, 20,000 times too fast. Its 20 activation energies are off by 7 kJ/mol (42%), which missed. In that order CCSD(T), which lacks that Ti case, is off by 6%, 16%, elevenfold, eightfold and 21%. Four more cases have no calculated rate. Nearly all the rates are of silanes and germanes, and none is of Mo, W, Ru, Rh or Ir, nor of an exchange between centres, a silylation, an addition to an oxo or a transfer of O.", "In 47 random cases with a rate, most of them small, a separate search from other random starts gave one over ten times higher in 1 (2%), by 300,000 times, and over ten times lower in 2.", "DFT refines only the potential's lowest saddle for a stage, unless that fails. "], "molecules": {"Ru(dmbd)(CO)2": {"spin": "singlet", "charges_e": ["Ru +0.30"], "dipole_D": 3.22, "symmetry_number": 1}, "H2O": {"spin": "singlet", "reacting_bonds": ["O–H 0.96 Å, order 1.00"], "dipole_D": 2.05, "symmetry_number": 2}, "RuH(dmbd)(OH)(CO)2": {"search": "This form is from a further search, which started from a like molecule's form. It's 5 kJ/mol under the first search's in ωB97M-V, from which the path was sought.", "spin": "singlet", "reacting_bonds": ["Ru–O 2.05 Å, order 0.70", "Ru–H 1.58 Å, order 0.89"], "charges_e": ["Ru +0.32"], "dipole_D": 3.64, "symmetry_number": 1}}, "the_parted_bond_in_the_product": "O–H 2.53 Å, order 0.00", "reaction_enthalpy_at_298_K_kJ_mol": {"ωB97M-V": -1.5, "PW6B95-D3(BJ)": 10.0, "PBE0-D3(BJ)": 15.3, "r²SCAN-D4": -8.7, "range": "24.0 kJ/mol, 270% of their mean size", "signs": "differ"}, "of_which_zero_point_kJ_mol": 2.9, "reaction_entropy_at_298_K_J_mol_K": -150.3, "ωB97M-V_reaction_free_energy_at_1_bar_kJ_mol": {"100 °C": 54.4, "200 °C": 69.1, "300 °C": 83.4, "400 °C": 97.5}, "paths": [{"whole_spin": "singlet", "tries": 240, "path": "The lowest found. A lower one may exist.", "stages": [{"saddle_between": "the reactants' complex and the product, by descents on the potential, whose saddle is like this one", "imaginary_mode_cm-1": "1076i", "enthalpy_over_the_free_reactants_at_298_K_kJ_mol": {"ωB97M-V": 89.1, "PW6B95-D3(BJ)": 101.5, "PBE0-D3(BJ)": 96.8, "r²SCAN-D4": 79.7, "range": "21.8 kJ/mol, 24% of their mean size", "signs": "agree"}, "of_which_zero_point_kJ_mol": -1.7, "entropy_at_298_K_J_mol_K": -156.9, "parting": ["O–H 1.56 Å, order 0.23"], "forming": ["Ru–O 2.14 Å, order 0.62", "Ru–H 1.59 Å, order 0.63"], "charge_on_the_first_reactants_atoms_e": 0.22, "structure_Å": "Ru 0.00 0.00 0.00; C 0.40 1.80 -1.12; H 1.07 2.56 -0.72; H -0.54 2.21 -1.51; C 1.01 0.67 -1.76; C 2.51 0.61 -1.97; H 3.02 1.29 -1.26; H 2.92 -0.40 -1.83; H 2.75 0.95 -2.99; C 0.13 -0.41 -2.12; C -1.25 -0.24 -1.79; H -1.89 -1.12 -1.85; H -1.75 0.72 -1.98; C 0.61 -1.71 -2.71; H 1.66 -1.93 -2.47; H 0.51 -1.68 -3.81; H 0.00 -2.54 -2.34; C 1.37 0.34 1.27; O 2.22 0.59 1.99; C -1.52 0.80 1.03; O -2.40 1.21 1.61; O -0.55 -1.99 0.57; H -0.24 -2.17 1.47; H 0.76 -1.40 -0.04"}], "lowest_complexes_found": [{"what": "the reactants' complex", "enthalpy_over_the_free_reactants_at_298_K_kJ_mol": {"ωB97M-V": -57.5, "PW6B95-D3(BJ)": -48.6, "PBE0-D3(BJ)": -52.5, "r²SCAN-D4": -58.8, "range": "10.2 kJ/mol, 19% of their mean size", "signs": "agree"}, "entropy_at_298_K_J_mol_K": -139.2, "parting": ["O–H 0.97 Å, order 0.96"], "forming": ["Ru–O 2.32 Å, order 0.25", "Ru–H 2.70 Å, order 0.00"], "charge_on_the_first_reactants_atoms_e": -0.17}]}], "rates": {"°C": [100, 200, 300, 400], "log10_rate_constant_cm3_per_molecule_and_s": {"ωB97M-V": [-26.7, -24.0, -22.2, -20.9], "PW6B95-D3(BJ)": [-28.5, -25.4, -23.3, -21.8], "PBE0-D3(BJ)": [-27.8, -24.9, -22.9, -21.5], "r²SCAN-D4": [-25.4, -23.0, -21.3, -20.1], "range": [3.1, 2.4, 2.0, 1.7]}, "ωB97M-V_log10_chance_per_collision": [-17.5, -14.8, -13.0, -11.7], "ωB97M-V_limited_at_300_°C_by": "a saddle", "ωB97M-V_tunnelling_factor_at_the_highest_saddle": [2.3, 1.6, 1.4, 1.3]}, "doubts": ["A single product has to lose its energy in collisions, so at a reactor's low pressure the rate can be far lower, or the product may fall apart in another way.", "Some of these results are doubtful; see the notes after them."], "notes_on_the_results": {"doubts": ["In ωB97X-D3(BJ) RuH(dmbd)(OH)(CO)2 has a singlet form at least 43 kJ/mol lower, in which a new C–O bond has formed, so it may not last.", "On the potential the singlet saddle's descent towards the products stops in a strained form, about 44 kJ/mol over them. The way between the two wasn't sought, so the barrier may be higher."]}, "run_times": ["search over shapes, conformers and spins, with the learned potential OrbMol-v2, 3 runs (3 to 24 atoms): 13 to 243 s each on 4 vCPUs (AMD EPYC, Intel Xeon).", "ωB97X-D3(BJ) relaxations and vibrations, and single points in four functionals, in PySCF (21 atoms): 2,797 s on 8 vCPUs (AMD EPYC).", "ωB97X-D3(BJ) relaxations and vibrations, and single points in four functionals, in PySCF (3 atoms): 18 s on 4 vCPUs (AMD EPYC).", "ωB97X-D3(BJ) relaxations and vibrations, and single points in four functionals, in PySCF, 2 runs (24 atoms): 3,313 to 3,935 s each on 16 vCPUs (AMD EPYC, Intel Xeon).", "search for a reaction's path, with the learned potential OrbMol-v2, 3 runs (24 atoms): 626 to 1,252 s each on 16 vCPUs (AMD EPYC, Intel Xeon).", "ωB97X-D3(BJ) saddle search and vibrations, and single points in four functionals, in PySCF (24 atoms): 1,611 s on 16 vCPUs (Intel Xeon).", "ωB97X-D3(BJ) relaxation of a complex, its vibrations, and single points in four functionals, in PySCF (24 atoms): 2,037 s on 16 vCPUs (Intel Xeon)."]}